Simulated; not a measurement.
{"property": "how strain changes a point defect's energies", "host": "4H-SiC", "formula": "SiC", "defect": "Si on a site of C paired with Ti on a site of Si", "symbol": "Si_C–Ti_Si", "method": "Plane-wave PAW DFT, in a supercell of 400 sites with one k-point at Γ, Gaussian smearing of 0.01 eV and no symmetry, at 0 K and without vibrations, dispersion or spin–orbit coupling. Each charge starts from its own lowest site, structure and spin, which a search of many sites, rebonded shapes and random moves had found in r²SCAN and HSE06, without strain and with an older build. HSE06 relaxed the atoms to 0.005 eV/Å without strain, and to 0.01 at each strain of the series. DD-r²SCAN and r²SCAN each moved the atoms again, without strain. Each method has its own lattice and elastic constants, and its cutoff's middle is 390 eV in HSE06, 450 eV in DD-r²SCAN and 450 eV in r²SCAN. DD-r²SCAN is a dielectric-dependent global hybrid on r²SCAN, whose 15.1% of exact exchange is the inverse of r²SCAN's optical permittivity. G₀W₀ gives only the slope of the host's gap, on r²SCAN's orbitals and lattice and among 6×6×2 k-points. Each relaxed cell was searched for lower electronic states, with an open shell's net spin held. A strained one starts from the unstrained structure and magnetic order, so another form may come lower under strain. Dipoles come from the stress less the perfect supercell's, averaged over the defect's own symmetry. Charged formation energies have Kumagai and Oba's correction, with r²SCAN's static permittivity and its slope in the strain. Their dipoles take the band edge's own slope, in place of the program's estimated offset.", "known_error": "Against measurements, and as a share of their mean size, HSE06 missed the volumes of 12 dopants in Si, Ge, GaAs and diamond by 20% on average, the pressure shifts of 16 levels in Si, Ge, GaAs and InP by 19%, and the traceless dipoles of 6 defects in Si and diamond by 26%, with every clear sign right. Most of those levels' shifts are largely the band's own. No other host was checked, and so no oxide or nitride.", "definitions": "Strain and stress are positive in tension. The conventional cell's a lies along x and its b in the plane of x and y, and tensors are listed as xx, yy, zz, yz, xz and xy. The elastic dipole is minus the formation energy's slope in the strain, with the atoms' chemical potentials fixed. The relaxation volume is that energy's slope in the pressure, where 1 Å³ is 6.24 meV/GPa. It's the crystal's change of volume at a fixed number of sites. An atom's listed neighbours are only its nearest, and may leave out bonds that are over about a tenth longer. A charged defect's values depend on where its electrons go, and have the Fermi level tied to the valence band's top unless they name the conduction band. Where a strain splits either edge, dipoles and slopes take its mean, while the series takes the highest valence state and the lowest conduction one. Under biaxial strain the crystal is a film on the named plane with a free face, and under uniaxial stress a bar along the named direction with free sides, both by linear elasticity. Slopes are for the printed orientation under each equivalent plane or direction. The series takes at each sign the one that lowers the energy most, as if the defect could turn. Each charge is oriented and turned by itself, so the difference of two charges' printed slopes needn't be a level's. The values hold only for the printed form and its copies under the host's symmetry. Any form on an unlike site or along an unlike bond (basal instead of along c, or the reverse) wasn't strained, though it can lie close in energy and have slopes of the other sign.", "notes": ["By the search it can also take the charge +3, at which it wasn't strained."], "host_crystal": {"space_group": "P6_3mc", "a_b_c_Å": {"HSE06": [3.073, 3.073, 10.056], "DD-r²SCAN": [3.069, 3.069, 10.048], "r²SCAN": [3.078, 3.078, 10.077]}, "volume_per_atom_Å3": {"HSE06": 10.28, "DD-r²SCAN": 10.25, "r²SCAN": 10.33}, "bulk_modulus_GPa": {"HSE06": 233, "DD-r²SCAN": 235, "r²SCAN": 227}, "elastic_constants_in_HSE06_GPa": {"C11": 528, "C12": 115, "C13": 58, "C33": 577, "C44": 171, "C66": 207}, "band_gap_eV": {"HSE06": 3.15, "DD-r²SCAN": 3.51, "r²SCAN": 2.61}, "gap_under_pressure_meV_per_GPa": {"HSE06": 2.4, "DD-r²SCAN": 3.0, "r²SCAN": 2.2, "G₀W₀": 4.4}, "dipole_to_add_per_unit_charge_for_the_conduction_band_in_HSE06_eV": [-2.6, -2.6, 6.7, 0.0, 0.0, 0.0]}, "states": [{"charge": 1, "net_spin_μB": 1, "structure_in_HSE06": {"point_group_within_0.04_Å": "3m", "in_words": "One Ti lies between the sites, with 3 C at 1.97 Å, 1 C at 2.16 Å and 4 Si at 2.49 to 2.57 Å. One Si has 3 Si at 2.19 Å and 1 Ti at 2.49 Å, and lies 0.25 Å from a site of C, which in the perfect crystal has 4 neighbours at a mean 1.88 Å. A site of Si, which in the perfect crystal has 4 neighbours at a mean 1.88 Å, is empty, with 1 Si at 1.64 Å and 3 C at 2.06 Å from its middle. The largest moments, in μB, are 0.30 on Si and 0.23 on Ti.", "nearest_atoms_Å": ["Ti 0.00 0.00 -1.11", "Si 0.00 0.00 1.38", "C -1.70 0.98 -0.91", "C 0.00 -1.96 -0.91", "C 1.70 0.98 -0.91", "C 0.00 0.00 -3.27", "Si 1.73 -1.00 2.28", "Si -1.73 -1.00 2.28", "Si 0.00 2.00 2.28", "Si 0.00 -1.92 -2.82", "Si -1.66 0.96 -2.82", "Si 1.66 0.96 -2.82"]}, "elastic_dipole_eV": {"HSE06": [36.1, 36.1, 5.3, 0.0, 0.0, 0.0], "DD-r²SCAN": [37.2, 37.2, 5.3, 0.0, 0.0, 0.0], "r²SCAN": [36.5, 36.5, 5.1, 0.0, 0.0, 0.0]}, "relaxation_volume_Å3": {"HSE06": 17.7, "DD-r²SCAN": 18.0, "r²SCAN": 18.3}, "relaxation_volume_with_the_Fermi_level_at_the_conduction_band_Å3": {"HSE06": 18.1, "DD-r²SCAN": 18.5, "r²SCAN": 18.7}, "slopes_of_the_formation_energy": {"meV_per_%_of_biaxial_strain": {"(0 0 1)": {"HSE06": -712, "DD-r²SCAN": -734, "r²SCAN": -721}}, "meV_per_%_of_strain_under_uniaxial_stress": {"[1 0 0], [1 1 0], [0 1 0]": {"HSE06": -281, "DD-r²SCAN": -293, "r²SCAN": -288}}}}, {"charge": 0, "net_spin_μB": 0, "structure_in_HSE06": {"point_group_within_0.1_Å": "3m", "in_words": "One Ti has 3 C at 1.99 Å, 1 C at 2.31 Å, 1 Si at 2.35 Å and 3 Si at 2.63 Å, and lies 0.74 Å from a site of Si, which in the perfect crystal has 4 neighbours at a mean 1.88 Å. One Si has 3 Si at 2.18 Å and 1 Ti at 2.35 Å, and lies 0.27 Å from a site of C, which in the perfect crystal has 4 neighbours at a mean 1.88 Å.", "nearest_atoms_Å": ["Ti 0.00 0.00 -1.18", "Si 0.00 0.00 1.18", "C 0.00 -1.98 -1.13", "C 1.72 0.99 -1.13", "C -1.72 0.99 -1.13", "Si -1.70 -0.98 2.12", "Si 0.00 1.97 2.12", "Si 1.70 -0.98 2.12", "C 0.00 0.00 -3.49", "Si 0.00 -1.90 -3.00", "Si 1.64 0.95 -3.00", "Si -1.64 0.95 -3.00"]}, "elastic_dipole_eV": {"HSE06": [33.0, 33.0, 14.8, 0.0, 0.0, 0.0], "DD-r²SCAN": [34.0, 34.0, 15.1, 0.0, 0.0, 0.0], "r²SCAN": [33.1, 33.1, 14.6, 0.0, 0.0, 0.0]}, "relaxation_volume_Å3": {"HSE06": 18.5, "DD-r²SCAN": 18.8, "r²SCAN": 19.0}, "slopes_of_the_formation_energy": {"meV_per_%_of_biaxial_strain": {"(0 0 1)": {"HSE06": -630, "DD-r²SCAN": -652, "r²SCAN": -636}}, "meV_per_%_of_strain_under_uniaxial_stress": {"[1 0 0], [1 1 0], [0 1 0]": {"HSE06": -249, "DD-r²SCAN": -260, "r²SCAN": -254}}}}, {"charge": -1, "net_spin_μB": 1, "structure_in_HSE06": {"point_group_within_0.04_Å": "m", "in_words": "One Ti has 3 C at 1.98 to 2.06 Å, 1 Si at 2.35 Å, 1 C at 2.35 Å and 3 Si at 2.59 to 2.65 Å, and lies 0.73 Å from a site of Si, which in the perfect crystal has 4 neighbours at a mean 1.88 Å. One Si has 3 Si at 2.17 Å and 1 Ti at 2.35 Å, and lies 0.27 Å from a site of C, which in the perfect crystal has 4 neighbours at a mean 1.88 Å. The largest moments, in μB, are 0.59 on Ti.", "nearest_atoms_Å": ["Ti -0.02 0.01 -1.17", "Si 0.02 -0.01 1.17", "C -1.73 1.01 -1.16", "C 0.04 -2.04 -1.17", "C 1.79 1.00 -1.17", "Si -1.67 -0.99 2.12", "Si 0.03 1.95 2.11", "Si 1.72 -0.99 2.11", "C 0.04 -0.01 -3.52", "Si -1.60 0.93 -3.00", "Si 0.03 -1.89 -2.99", "Si 1.66 0.94 -2.99"]}, "elastic_dipole_eV": {"HSE06": [33.4, 32.4, 21.2, 0.0, -0.1, -0.9], "DD-r²SCAN": [33.4, 34.4, 21.6, -0.1, -0.2, -0.9], "r²SCAN": [32.0, 33.0, 20.4, 0.0, -0.1, -0.9]}, "relaxation_volume_Å3": {"HSE06": 19.9, "DD-r²SCAN": 20.3, "r²SCAN": 20.1}, "relaxation_volume_with_the_Fermi_level_at_the_conduction_band_Å3": {"HSE06": 19.6, "DD-r²SCAN": 19.8, "r²SCAN": 19.7}, "slopes_of_the_formation_energy": {"meV_per_%_of_biaxial_strain": {"(0 0 1)": {"HSE06": -615, "DD-r²SCAN": -639, "r²SCAN": -614}}, "meV_per_%_of_strain_under_uniaxial_stress": {"[1 0 0], [0 1 0]": {"HSE06": -249, "DD-r²SCAN": -258, "r²SCAN": -249}, "[1 1 0]": {"HSE06": -231, "DD-r²SCAN": -249, "r²SCAN": -240}}}}], "levels": [{"transition": "(+1/0)", "above_the_valence_band_eV": {"HSE06": 0.72, "DD-r²SCAN": 0.85, "r²SCAN": 0.39}, "growth_of_its_distance_from_the_valence_band_meV_per_GPa": {"HSE06": 5, "DD-r²SCAN": 5, "r²SCAN": 4}, "growth_of_its_distance_from_the_conduction_band_meV_per_GPa": {"HSE06": -3, "DD-r²SCAN": -2, "r²SCAN": -2}}, {"transition": "(0/-1)", "above_the_valence_band_eV": {"HSE06": 2.93, "DD-r²SCAN": 3.08, "r²SCAN": 2.55}, "growth_of_its_distance_from_the_valence_band_meV_per_GPa": {"HSE06": 9, "DD-r²SCAN": 9, "r²SCAN": 7}, "growth_of_its_distance_from_the_conduction_band_meV_per_GPa": {"HSE06": -7, "DD-r²SCAN": -6, "r²SCAN": -5}}], "agreement_of_the_methods": "Each of the defect's volumes and slopes has 3 methods. Of the 15 that aren't close to zero, they agree on every sign, and their range is a median 4% of the largest size. They agree on the order of the charges' volumes.", "series_in_HSE06": {"hydrostatic_pressure": {"volume_change_%": [-1.5, 0.0, 1.5], "pressure_GPa": [3.6, 0.0, -3.38], "band_gap_eV": [3.154, 3.146, 3.137], "charge_+1": {"change_in_formation_energy_meV": [390, 0, -381], "the_same_at_the_conduction_band_meV": [398, 0, -390], "mean_distance_from_Ti_to_its_4_nearest_C_Å": [2.007, 2.017, 2.026], "mean_distance_from_Si_to_its_3_nearest_Si_Å": [2.185, 2.193, 2.201]}, "charge_0": {"change_in_formation_energy_meV": [407, 0, -398], "mean_distance_from_Ti_to_its_3_nearest_C_Å": [1.976, 1.985, 1.993], "mean_distance_from_Si_to_its_3_nearest_Si_Å": [2.17, 2.179, 2.187]}, "charge_-1": {"change_in_formation_energy_meV": [438, 0, -430], "mean_distance_from_Ti_to_its_3_nearest_C_Å": [2.021, 2.031, 2.041], "mean_distance_from_Si_to_its_3_nearest_Si_Å": [2.163, 2.171, 2.179]}, "(+1/0)_above_the_valence_band_eV": [0.736, 0.718, 0.701], "(0/-1)_above_the_valence_band_eV": [2.958, 2.928, 2.896]}, "biaxial_strain_on_(0 0 1)": {"strain_%": [-2.0, -1.0, 0.0, 1.0, 2.0], "stress_GPa": [-13.71, -6.58, 0.0, 6.06, 11.62], "volume_change_per_unit_strain": 1.8, "band_gap_eV": [2.986, 3.073, 3.146, 3.145, 3.042], "rise_of_the_valence_top_beyond_its_mean_slope_meV": [14, 3, 0, 62, 158], "charge_+1": {"change_in_formation_energy_meV": [1473, 724, 0, -640, -1225], "the_same_at_the_conduction_band_meV": [1313, 651, 0, -641, -1329], "mean_distance_from_Ti_to_its_4_nearest_C_Å": [1.99, 2.004, 2.017, 2.03, 2.043], "mean_distance_from_Si_to_its_3_nearest_Si_Å": [2.171, 2.182, 2.193, 2.206, 2.218]}, "charge_0": {"change_in_formation_energy_meV": [1285, 637, 0, -623, -1232], "mean_distance_from_Ti_to_its_3_nearest_C_Å": [1.951, 1.968, 1.985, 2.003, 2.021], "mean_distance_from_Si_to_its_3_nearest_Si_Å": [2.156, 2.167, 2.179, 2.191, 2.204]}, "charge_-1": {"change_in_formation_energy_meV": [1225, 614, 0, -674, -1372], "mean_distance_from_Ti_to_its_3_nearest_C_Å": [1.993, 2.012, 2.031, 2.051, 2.071], "mean_distance_from_Si_to_its_3_nearest_Si_Å": [2.149, 2.16, 2.171, 2.183, 2.195]}, "(+1/0)_above_the_valence_band_eV": [0.53, 0.631, 0.718, 0.734, 0.711], "(0/-1)_above_the_valence_band_eV": [2.868, 2.905, 2.928, 2.877, 2.787]}, "uniaxial_stress_along_[1 0 0]_unless_another_is_named": {"strain_%": [-1.0, 0.0, 1.0], "stress_GPa": [-5.12, 0.0, 4.87], "volume_change_per_unit_strain": 0.71, "band_gap_eV": [3.04, 3.146, 3.068], "rise_of_the_valence_top_beyond_its_mean_slope_meV": [55, 0, 50], "charge_+1": {"change_in_formation_energy_meV": [333, 0, -234], "the_same_at_the_conduction_band_meV": [227, 0, -312], "mean_distance_from_Ti_to_its_4_nearest_C_Å": [2.012, 2.017, 2.022], "mean_distance_from_Si_to_its_3_nearest_Si_Å": [2.189, 2.193, 2.198]}, "charge_0": {"change_in_formation_energy_meV": [246, 0, -252], "mean_distance_from_Ti_to_its_3_nearest_C_Å": [1.978, 1.985, 1.992], "mean_distance_from_Si_to_its_3_nearest_Si_Å": [2.174, 2.179, 2.183]}, "charge_-1": {"direction": ["[1 1 0]", null, "[1 0 0]"], "change_in_formation_energy_meV": [171, 0, -309], "mean_distance_from_Ti_to_its_3_nearest_C_Å": [2.023, 2.031, 2.039], "mean_distance_from_Si_to_its_3_nearest_Si_Å": [2.166, 2.171, 2.176]}, "(+1/0)_above_the_valence_band_eV": [0.63, 0.718, 0.7], "(0/-1)_above_the_valence_band_eV": [2.853, 2.928, 2.871]}}, "run_times": ["HSE06 relaxation and search for lower states of the perfect supercell, in the DFT code (400 atoms): 36 s on one H200.", "HSE06 relaxation and search for lower states, in the DFT code, 3 runs (400 atoms): 40 to 72 s each on one H100.", "HSE06 relaxations and searches for lower states under strain of the perfect supercell, in the DFT code, 3 runs (400 atoms): 63 to 113 s each on one H200.", "HSE06 relaxations and searches for lower states under strain, in the DFT code, 3 runs (400 atoms): 226 to 419 s each on one H100.", "HSE06 relaxations and searches for lower states under strain of the perfect supercell, in the DFT code (400 atoms): 61 s on one H100.", "DD-r²SCAN relaxation and search for lower states of the perfect supercell, in the DFT code (400 atoms): 45 s on one H100.", "DD-r²SCAN relaxation and search for lower states, in the DFT code, 3 runs (400 atoms): 56 to 196 s each on one H100.", "r²SCAN relaxation and search for lower states of the perfect supercell, in the DFT code (400 atoms): 122 s on 16 vCPUs (AMD EPYC).", "r²SCAN relaxation and search for lower states, in the DFT code, 3 runs (400 atoms): 300 to 981 s each on 16 vCPUs (AMD EPYC 9755, Intel Xeon Platinum 8488C)."]}